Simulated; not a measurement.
{"formula": "Sr3InBi3", "space_group": "Pnma", "property": "orbital make-up of the electronic states", "method": {"name": "r²SCAN+rVV10, with Löwdin's projections of the states", "program": "our DFT code", "known_error": "In our tests on 61 crystals, our DFT code and VASP agreed within 0.05 eV on a centre and 1 point on a share nine times in ten, but another choice of orbitals often changes a share by 10 to 60% of itself, and typically moves a centre by 0.1 eV, or by 0.3 for an early metal's d and 0.7 for a metal's p."}, "notes": ["Our DFT code projects the states on free atoms' orbitals, made orthogonal by Löwdin's method, and our own script averages over energy, so counts and shares are approximate.", "A shell's centre is the mean energy of the middle 80% of its filled states, over all its element's atoms, and its marks are the means around their 10% and 90% points. Its count includes its share of the bonds, so a formally empty shell has one too.", "Energies are from the Fermi level, and states are counted down to −17 eV. A shell may have gaps between its marks, so its centre is a mean and needn't be a level. Weight in a distant band can pull a mark far out, and the centre too.", "Densities of states are of both spins, and are converged to about 5%, except beside narrow peaks and in dips. Those at the Fermi level are averaged over about 0.1 eV, so beside a steep edge they take in its tail.", "The rest of the states lies in shells that aren't named, such as most elements' outer s, or in no orbital, as between the atoms. Most metals' empty p shells aren't projected on, so their neighbours' counts and shares take in part of that weight.", "The empty d shell of Sr is projected on for the shares, and not for the counts.", "The d shell of Sr is wide enough to take in part of the neighbours' states, so its weight at the Fermi level can be too high.", "These states are calculated without spin–orbit coupling, which would split Bi 6p and In 5p."], "caution": "The crystal's structure or ground state is in some doubt; see the notes after the results.", "values": {"filled_shells": {"In 5s": {"electrons_per_atom": 1.2, "centre_eV": -5.97, "lower_mark_eV": -10.1, "upper_mark_eV": -4.8}, "In 5p": {"electrons_per_atom": 2.0, "centre_eV": null, "lower_mark_eV": null, "upper_mark_eV": -1.6}, "Bi 6s": {"electrons_per_atom": 1.8, "centre_eV": -10.57, "lower_mark_eV": -11.2, "upper_mark_eV": -8.6}, "Bi 6p": {"electrons_per_atom": 4.4, "centre_eV": -1.84, "lower_mark_eV": -3.7, "upper_mark_eV": -0.8}}, "states_at_the_fermi_level_per_eV_per_atom": 0.011, "mean_states_per_eV_per_atom_in_ranges_from_the_fermi_level": {"−1.5 to 0 eV": 0.58, "−0.3 to 0 eV": 0.04, "0 to 0.3 eV": 0.019, "0 to 1.5 eV": 0.29}, "shares_at_the_fermi_level_percent": {"Bi 6p": 65, "Sr 4d": 12, "In 5s": 12, "In 5p": 3, "Bi 6s": 2, "the rest": 6}, "states_at_the_fermi_level_per_eV_per_atom_of_its_element": {"Sr 4d": 0.003, "In 5s": 0.009, "In 5p": 0.002, "Bi 6s": 0.001, "Bi 6p": 0.017}}, "structure": {"cell": {"a": 13.879, "b": 4.824, "c": 15.126}, "sites": [["Sr", "4c", 0.0553, 0.25, 0.1143], ["Sr", "4c", 0.2726, 0.25, 0.2792], ["Sr", "4c", 0.3522, 0.25, 0.9971], ["In", "4c", 0.0679, 0.25, 0.7015], ["Bi", "4c", 0.0437, 0.25, 0.3537], ["Bi", "4c", 0.116, 0.25, 0.894], ["Bi", "4c", 0.2602, 0.25, 0.6146]], "relaxed_in": "r²SCAN+rVV10", "starting_structure": "a guess, made by putting other elements into another crystal's structure, and relaxing or resizing it with learned potentials"}, "ground_state": {"method": "r²SCAN+rVV10", "program": "our DFT code", "energy_above_hull_meV_per_atom": 0, "magnetic_order": "none"}, "notes_on_the_results": {"notes": ["Part of In 5p lies far down, among the s bands, which pull its lower mark down to −10.6 eV, and can pull its centre too, which comes out at −3.68 eV, so neither is given as a value.", "Within 1.5 eV of the Fermi level the density of states, per eV and atom and averaged over about 0.1 eV, is highest (1.31) at −1.40 eV. It stays above half of that from −2.23 to −1.12 eV, which reaches beyond those 1.5 eV. Within 1.5 eV of the Fermi level it is lowest (0.007) at +0.05 eV.", "The remaining notes are on the crystal's structure and ground state.", "The ground state's bands, in r²SCAN+rVV10, touch or overlap only slightly, and that functional can close a real gap.", "Spin–orbit coupling takes the ground state's density of states at the Fermi level from 0.01 to 0.06 per eV per atom."]}, "run_times": {"this_property": ["Our DFT code, r²SCAN+rVV10 single point with density of states, 2 runs (28 atoms, 72 k-points, 350-point k-mesh for the density of states): 3.4 to 3.6 min each on 16 vCPUs (AMD EPYC).", "Of these, the runs added for the analysis of the shells (methods run: r²SCAN+rVV10) used 54 vCPU-minutes.", "Of these, the runs added for the analysis of the Fermi level (methods run: r²SCAN+rVV10) used 57 vCPU-minutes.", "A calculation may also rest on runs that weren't added for it."]}}